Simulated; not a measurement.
{"formula": "Ru4Ga3B2", "space_group": "P4/mmm", "property": "Bader charges", "method": {"name": "r²SCAN, with Bader's analysis of the density", "program": "our DFT code", "known_error": "In our tests on over 100 crystals, our DFT code's and VASP's mean charges of an element differed by 0.01 e in the median, and by about 0.3 e at most, in perchlorates, where our DFT code's match a calculation with all the electrons."}, "notes": ["Sites are numbered by element in the order of the structure's list, and are given only where an element's atoms differ by 0.05 e or more.", "A Bader charge is not an oxidation state: in a salt it's usually smaller, and in an alloy it also counts how the atoms share the space.", "Our own script averages the atoms' charges, and gives any maximum of the density on a bond between two like atoms of a non-metal or metalloid to those atoms.", "Electrons between the atoms, as in an electride, count as an atom's unless the density has a maximum there."], "structure": {"cell": {"a": 8.553, "c": 2.918}, "sites": [["Ru", "4j", 0.3223, 0.3223, 0], ["Ru", "4l", 0.2558, 0, 0], ["Ga", "1b", 0, 0, 0.5], ["Ga", "1d", 0.5, 0.5, 0.5], ["Ga", "4o", 0.1485, 0.5, 0.5], ["B", "4k", 0.1923, 0.1923, 0.5]], "relaxed_in": "r²SCAN", "starting_structure": "a guess, made by putting other elements into another crystal's structure, and relaxing or resizing it with learned potentials"}, "values": {"mean_charges_e": {"Ru": -0.37, "Ga": 0.62, "B": -0.18}, "charges_of_unlike_sites_e": {"Ru1": -0.53, "Ru2": -0.22, "Ga1": 0.88, "Ga2": 0.49, "Ga3": 0.58}, "mean_basin_volumes_Å3": {"Ru": 14.8, "Ga": 11.0, "B": 7.2}}, "ground_state": {"method": "r²SCAN", "program": "our DFT code", "energy_above_hull_meV_per_atom": 66, "magnetic_order": "none"}, "run_times": {"this_property": ["Our DFT code, r²SCAN single point with Bader charges (18 atoms, 384 k-points): 91 s on 4 vCPUs (Intel Xeon)."]}}